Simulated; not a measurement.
{"property": "local vibrational modes of a defect", "host": "rhombohedral LaAlO₃", "formula": "LaAlO3", "defect": "Mg on a site of Al paired with an interstitial H", "symbol": "Mg_Al–H_i", "charge": "0", "space_group_of_the_host": "R-3c", "series": ["Local modes of an interstitial H paired with another defect, in rhombohedral LaAlO₃", "Local modes of Mg_Al–H_i in rhombohedral LaAlO₃, by charge", "Local modes of Mg_Al–H_i(0) across hosts"], "method": "Every value is calculated by DFT, and not measured, in the plane-wave PAW program VASP 6.6.1, and is in the meta-GGA r²SCAN unless it's under another method's name. The cell has 160 sites, on the lattice of r²SCAN in our DFT code, with one mean-value k-point, a cutoff of 500 eV and the PAW files Al, H_GW, La_GW, Mg and O_GW_new. Each run began with a rough one in PBEsol. The form and spin that it starts from were the lowest at this charge in HSE06, in a search of many sites, shapes and spins in our DFT code, on an earlier build, in which this charge is stable for some Fermi levels. That leaves out states whose carrier spreads into the host's bands. Such a search misses a lower form in about 4% of cases. r²SCAN relaxed that start, and moved each light atom (H#1 and Mg#2) by ±0.02 Å along three axes. The other force constants began as the perfect supercell's in r²SCAN, with guessed springs for new bonds. Those that a local mode needs were then calculated, by further moves along it, until at least 95% of it lay along calculated moves. That analysis is by our own code. To compare methods, the GGAs PBEsol and RPBE were each set to relax the defect in that cell, and to move it there along the highest of those modes, up to three (only the highest of a degenerate set), allowing for a small change in their shape. All keep that one lattice. Each method's own would change its values. A stretch's anharmonic levels solve Schrödinger's equation on r²SCAN's curve along that mode alone. That leaves out its coupling to bends, rotation and the neighbours' own motion, which matters most for H between two atoms or in a strong hydrogen bond. There is no dispersion term, spin–orbit coupling, temperature or zero-point expansion of the lattice.", "lab_check": "For modes of H, r²SCAN passed a check against 43 measured lines, mostly stretches, in Si, Ge, III–V and II–VI compounds and oxides. Taking the anharmonic fundamental where one is given, it was 3.3% off on average and 12% at worst, and its changes between defects in one host were 15% off, with the right sign in all 61 that were over 3%. Ten of those stretches have only a harmonic value, which was 5% too high on average. With the same anharmonic shifts, HSE06 was about 4% off (mostly too high), PBEsol 6% (mostly too low) and RPBE 3%. For modes of heavier atoms, r²SCAN passed a check against 45 measured lines in semiconductors, with none in an oxide. It found no mode for one. Its harmonic values of the rest were 2.0% off on average and 9% at worst, and its changes between defects in one host were 8% off, with the right sign in 269 of the 270 that were over 3%. HSE06 was about 2% off, and PBEsol and RPBE 3 to 4% too low. Over both H and heavier atoms, 45 isotope shifts were 4.6% off. Most of the measured lines were read in abstracts, reviews and tables, and no mode in a gap of the host's bands was among them.", "known_error": "Most defects' modes in such crystals differ by under 3% between this cell and a smaller one. But among those for which the smaller was given up, as here, they differed by up to 15%, and no cell larger than this one was tried. Harder PAW files at 950 eV changed 115 defects' modes by 0.5% on average and 7% at most. Moving every atom changed three defects' by at most 0.2%. A mode near a band's edge can count as local in one cell and not in another, and one can be missed if it's weakly localised, above all in a gap, or if it lies mostly on a displaced neighbour. Under 1,000 cm⁻¹ HSE06's values, which come from its forces, are now and then rough. ", "definitions": "A local mode here lies outside the perfect crystal's phonon bands (over 1% above their top, or in a gap and 2.5% clear of them), and has at least 30% of its kinetic energy on the light atoms and their neighbours. The defect's other atoms may have modes of their own, which are given apart, and only where they were calculated and lie over 2% above the bands. The point group is that of the atoms within about 3 Å of the defect, to 0.05 Å. Modes that it makes degenerate are given as one, at their mean, since the cell's shape and its k-points can split them, and can lower the point group too. Wavenumbers are harmonic unless they're called anharmonic, and are for each element's commonest isotope. Whether a mode shows in infrared absorption or Raman scattering isn't calculated. A light atom's force constants and own wavenumbers are with every other atom held, along its three principal axes, and aren't lines of a spectrum. Its quartiles are those of the wavenumbers among which its kinetic energy along that axis is shared once all atoms move. Inside the host's bands these are rough, since they rest mostly on the perfect crystal's force constants, and are no sharp lines. A small v is a vacancy.", "notes": ["A smaller cell, of 80 sites, was tried first and given up. A light atom's bond came out 0.6% off the search's.", "In a cell of 80 sites with one k-point its structure, its electrons or its highest mode changed, so the methods aren't compared there, and HSE06 wasn't run.", "Its values may then still depend on the cell's size and the k-points."], "structure_in_r²SCAN": {"shape": "One H lies between the sites, with 1 O at 0.99 Å. One Mg lies on a 6-fold site of Al, with 1 H at 1.89 Å and 6 O at 1.91 to 2.10 Å. Those two atoms are 1.89 Å apart.", "point_group": "C1", "atoms_Å": {"H#1": "0.000 0.000 0.000", "Mg#2": "-0.526 -1.747 -0.485", "O#3": "-0.676 -0.035 0.718", "O#4": "0.778 -0.502 -1.420", "O#5": "-0.262 -3.231 -1.667", "O#6": "-1.814 -2.646 0.669", "O#7": "-2.006 -0.965 -1.564", "O#8": "0.994 -2.279 0.698", "La#9": "-0.542 1.588 -1.655", "La#10": "2.306 -0.102 0.681"}, "largest_force_left_eV/Å": 0.005}, "electrons_in_r²SCAN": {"net_spin_μB": 0, "least_gap_within_one_spin_at_the_k_point_eV": 4.55, "energies_of_other_net_spins_above_it_unrelaxed_eV": {"2 μB": 4.55}}, "top_of_the_host's_phonon_bands_in_r²SCAN": "767 cm⁻¹, from the force constants of a perfect cell of 160 sites. Those lack the long-range field of the longest longitudinal optical waves, which may lie higher, or in a gap. Without that field a gap among the optical bands can also close, and a mode in it then isn't listed.", "local_modes": [{"r²SCAN_wavenumber_cm⁻¹": 3150, "degeneracy": 1, "lies": "311% above the host's phonon bands", "motion": "It mainly stretches O#3–H#1.", "shares_of_its_kinetic_energy": {"H#1": 0.93, "O#3": 0.07}, "moves_for_a_longest_of_1": {"H#1": "0.71 0.10 -0.69", "O#3": "-0.05 0.00 0.05"}, "changes_of_bonds_with_those_moves": {"H#1–O#3": 1.06, "H#1–Mg#2": 0.12, "H#1–La#9": -0.39, "H#1–La#10": -0.48}, "direction_of_H#1's_move": "46° from the c axis", "isotopes_in_r²SCAN": [{"change": "D in place of H at H#1", "wavenumber_cm⁻¹": 2302, "shift_cm⁻¹": -848.5, "ratio_of_H's_to_D's": 1.369}, {"change": "¹⁸O in place of ¹⁶O at O#3", "wavenumber_cm⁻¹": 3139, "shift_cm⁻¹": -11.5}], "anharmonic_in_r²SCAN": {"fundamental_cm⁻¹": "not given, as the stretch pulls on the neighbours too hard for one coordinate to describe it, which makes its harmonic value rough too", "change_in_O#3–H#1_in_Å_and_energy_in_eV": ["-0.270 2.962", "-0.135 0.472", "0.000 0.000", "0.135 0.215", "0.270 0.584", "0.404 0.886", "0.539 1.055", "0.674 1.106"]}, "by_method_cm⁻¹": {"r²SCAN": 3150, "PBEsol": 2845, "RPBE": 3053}, "methods'_range_as_%_of_their_mean": 10.1}, {"r²SCAN_wavenumber_cm⁻¹": 1294, "degeneracy": 1, "lies": "69% above the host's phonon bands", "motion": "H#1 moves across its bond to O#3: a bend, or wag.", "shares_of_its_kinetic_energy": {"H#1": 0.96}, "moves_for_a_longest_of_1": {"H#1": "-0.06 1.00 0.06"}, "changes_of_bonds_with_those_moves": {"H#1–Mg#2": 0.95, "H#1–La#9": -0.65}, "direction_of_H#1's_move": "87° from the c axis", "isotopes_in_r²SCAN": [{"change": "D in place of H at H#1", "wavenumber_cm⁻¹": 940, "shift_cm⁻¹": -354.3, "ratio_of_H's_to_D's": 1.377}], "by_method_cm⁻¹": {"r²SCAN": 1294, "PBEsol": 1312, "RPBE": 1254}, "methods'_range_as_%_of_their_mean": 4.5}, {"r²SCAN_wavenumber_cm⁻¹": 1163, "degeneracy": 1, "lies": "52% above the host's phonon bands", "motion": "H#1 moves across its bond to O#3: a bend, or wag.", "shares_of_its_kinetic_energy": {"H#1": 0.97}, "moves_for_a_longest_of_1": {"H#1": "-0.71 0.01 -0.71"}, "changes_of_bonds_with_those_moves": {"H#1–Mg#2": -0.38, "H#1–La#9": -0.67, "H#1–La#10": 0.88}, "direction_of_H#1's_move": "45° from the c axis", "isotopes_in_r²SCAN": [{"change": "D in place of H at H#1", "wavenumber_cm⁻¹": 839, "shift_cm⁻¹": -324.6, "ratio_of_H's_to_D's": 1.387}], "by_method_cm⁻¹": {"r²SCAN": 1163, "PBEsol": 1162, "RPBE": 1130}, "methods'_range_as_%_of_their_mean": 2.9}, {"r²SCAN_wavenumber_cm⁻¹": 786, "degeneracy": 1, "lies": "2% above the host's phonon bands, but so near them that the longest longitudinal optical waves, which the cell lacks, may reach it", "motion": "It's mostly a motion of other atoms, with under a tenth of its kinetic energy on H#1 and Mg#2.", "shares_of_its_kinetic_energy": {"O#5": 0.5, "O#6": 0.08, "Mg#2": 0.04, "O#8": 0.03, "O#7": 0.03}, "moves_for_a_longest_of_1": {"H#1": "0.08 0.30 0.15", "Mg#2": "0.01 0.19 0.11", "O#4": "0.06 0.07 -0.05", "O#5": "0.01 -0.80 -0.60", "O#6": "-0.28 -0.16 0.24", "O#7": "-0.17 0.09 -0.13", "O#8": "0.18 -0.08 0.15"}, "changes_of_bonds_with_those_moves": {"H#1–Mg#2": 0.13, "H#1–La#10": -0.11, "Mg#2–O#5": 1.2, "Mg#2–O#6": 0.43, "Mg#2–O#7": 0.22, "Mg#2–O#8": 0.23, "Mg#2–O#3": -0.18}, "isotopes_in_r²SCAN": [{"change": "²⁶Mg in place of ²⁴Mg at Mg#2", "wavenumber_cm⁻¹": 785, "shift_cm⁻¹": -1.0}, {"change": "¹⁸O in place of ¹⁶O at O#5", "no_value": "It then mixes with other modes, or no longer counts as local."}]}], "light_atoms_in_r²SCAN": [{"atom": "H#1", "neighbours_Å": {"O#3": 0.987, "Mg#2": 1.888, "La#9": 2.356, "La#10": 2.406}, "nearest_N_O_or_F_that_it_faces": "O#4, at 1.70 Å from it and 2.63 Å from O#3, with an angle of 156° at the H", "principal_axes": [{"axis": "-0.71 -0.11 0.69", "force_constant_eV/Å²": 34.4, "own_wavenumber_cm⁻¹": 3046, "quartiles_cm⁻¹": [3150, 3150, 3150]}, {"axis": "-0.13 0.99 0.02", "force_constant_eV/Å²": 5.98, "own_wavenumber_cm⁻¹": 1270, "quartiles_cm⁻¹": [1290, 1290, 1290]}, {"axis": "-0.69 -0.07 -0.72", "force_constant_eV/Å²": 4.87, "own_wavenumber_cm⁻¹": 1146, "quartiles_cm⁻¹": [1160, 1160, 1160]}], "harmonic_zero_point_energy_saved_by_D_meV": 97}, {"atom": "Mg#2", "neighbours_Å": {"H#1": 1.888, "O#5": 1.915, "O#6": 1.949, "O#7": 1.992, "O#8": 1.998, "O#4": 2.031, "O#3": 2.098}, "principal_axes": [{"axis": "0.22 0.92 0.33", "force_constant_eV/Å²": 20.6, "own_wavenumber_cm⁻¹": 483, "quartiles_cm⁻¹": [360, 400, 490]}, {"axis": "0.66 0.11 -0.75", "force_constant_eV/Å²": 16.6, "own_wavenumber_cm⁻¹": 434, "quartiles_cm⁻¹": [360, 400, 440]}, {"axis": "0.72 -0.38 0.58", "force_constant_eV/Å²": 15.4, "own_wavenumber_cm⁻¹": 418, "quartiles_cm⁻¹": [360, 390, 430]}]}], "bonds_by_method_Å": {"H#1–O#3": {"r²SCAN": 0.987, "PBEsol": 1.014, "RPBE": 0.996}, "H#1···O#4": {"r²SCAN": 1.695, "PBEsol": 1.635, "RPBE": 1.694}, "Mg#2–H#1": {"r²SCAN": 1.888, "PBEsol": 1.892, "RPBE": 1.9}}, "host_crystal": {"primitive_cell_Å": ["-2.6844 1.5498 4.3704", "-2.6844 -1.5498 -4.3704", "0.0000 -3.0997 4.3704"], "supercell_matrices": {"160 sites": [[-1, 1, -1], [-1, 1, 3], [3, 1, -1]]}}, "run_times": ["r²SCAN relaxation, force constants and local modes, in VASP, in the small cell (81 atoms): 25,933 s on 16 vCPUs (AMD EPYC).", "r²SCAN relaxation, force constants and local modes, in VASP, in the main cell (161 atoms): 10,928 s on 32 vCPUs (Intel Xeon).", "r²SCAN relaxation and displacements, in VASP, in the small cell (81 atoms): 5,255 s on 16 vCPUs (Intel Xeon).", "PBEsol relaxation and displacements, in VASP, in the main cell, begun again by direct minimisation as density mixing had failed (161 atoms): 7,991 s on 16 vCPUs (AMD EPYC).", "RPBE relaxation and displacements, in VASP, in the main cell (161 atoms): 5,731 s on 16 vCPUs (Intel Xeon).", "r²SCAN single point at another spin, in VASP, in the main cell (161 atoms): 2,155 s on 32 vCPUs (AMD EPYC)."]}